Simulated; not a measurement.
{"series": "Diffusion of Cl in place of Si, with one Si vacancy, along interfaces of NiSi2 (fluorite)", "what_changes": "the liner or cap", "about": "These values are gathered from the members' own records, and the series may have further members that aren't given here. A pair of members is compared in the methods that have both. The methods disagree on it if two put it in opposite orders, each by more than any stated margin, and it's otherwise too close to tell if one is within that margin. Signs are counted likewise. A percentage is null where the mean size is within the margin. Agreement between methods doesn't show that they're right.", "quantities": [{"quantity": "migration barrier in the easiest direction, in eV", "methods_and_checks": ["r²SCAN forms and saddles in the DFT code, from a learned potential's search, with the other methods as single points on those structures, scaled to their own lattices. They're at 0 K, with one defect in a small periodic cell. Each migration barrier counts from the lowest state in its own cell, so an interface that binds the mover can have a higher one than the crystal and still carry more. A migration barrier leaves out the cost of forming the defect. Antisites weren't sought beside a guest, while one of the host's own defects stands for any small group that was found with that atom less or more. Guests weren't tried inside the liner or cap. This sort missed its lab check, of activation energies along wires' interfaces. Differences between liners or caps were off by 0.39 eV, or 128% of their measured size. Real liners and caps are often amorphous, and ours are crystals. "], "members": [{"member": "coincidence interface of Si-terminated NiSi2(111) with O-terminated α-quartz SiO2(0001)", "note": "For Cl in place of Si, with one Si vacancy, at the interface: in this narrow cell it can travel through its periodic image, by a closed row of displaced atoms or by leaving a part of itself behind, which is no lone defect's route. Such forms, and the hops whose proposed paths do so, were set aside. For Cl in place of Si, with one Si vacancy, at the interface: the host can rebuild around it into a structure that is 0.55 eV lower in r²SCAN, at the relaxations' settings. That was set aside, so its forms here are only metastable, and a route through rebuilt ones might have a lower top. At the interface a lone Si vacancy's lowest form has antisites in r²SCAN. Those weren't sought systematically beside the guest, so the pair may be only metastable, and its values don't compare with that vacancy's. The clean interface already has Ni on a site of the crystal's Si (4.9 Å from the plane). Sites here are named by their atoms in the clean cell. So a guest or vacancy in such an atom's place is really on the other sublattice, and its binding includes that antisite's removal, while the other element in its place restores the crystal's order."}, {"member": "coincidence interface of Si-terminated NiSi2(111) with Ti-terminated TiN(111)", "r²SCAN": 2.7, "PBEsol": 2.3, "RPBE": 2.45}]}, {"quantity": "segregation energy of the lowest state, in eV (negative where it's bound)"}, {"quantity": "migration barrier in the easiest direction less the perfect crystal's, in eV", "methods_and_checks": ["r²SCAN forms and saddles in the DFT code, from a learned potential's search, with the other methods as single points on those structures, scaled to their own lattices. They're at 0 K, with one defect in a small periodic cell. Each migration barrier counts from the lowest state in its own cell, so an interface that binds the mover can have a higher one than the crystal and still carry more. A migration barrier leaves out the cost of forming the defect. Antisites weren't sought beside a guest, while one of the host's own defects stands for any small group that was found with that atom less or more. Guests weren't tried inside the liner or cap. This sort missed its lab check, of activation energies along wires' interfaces. Differences between liners or caps were off by 0.39 eV, or 128% of their measured size. Real liners and caps are often amorphous, and ours are crystals. "], "members": [{"member": "coincidence interface of Si-terminated NiSi2(111) with O-terminated α-quartz SiO2(0001)", "note": "For Cl in place of Si, with one Si vacancy, at the interface: in this narrow cell it can travel through its periodic image, by a closed row of displaced atoms or by leaving a part of itself behind, which is no lone defect's route. Such forms, and the hops whose proposed paths do so, were set aside. For Cl in place of Si, with one Si vacancy, at the interface: the host can rebuild around it into a structure that is 0.55 eV lower in r²SCAN, at the relaxations' settings. That was set aside, so its forms here are only metastable, and a route through rebuilt ones might have a lower top. At the interface a lone Si vacancy's lowest form has antisites in r²SCAN. Those weren't sought systematically beside the guest, so the pair may be only metastable, and its values don't compare with that vacancy's. The clean interface already has Ni on a site of the crystal's Si (4.9 Å from the plane). Sites here are named by their atoms in the clean cell. So a guest or vacancy in such an atom's place is really on the other sublattice, and its binding includes that antisite's removal, while the other element in its place restores the crystal's order."}, {"member": "coincidence interface of Si-terminated NiSi2(111) with Ti-terminated TiN(111)", "r²SCAN": 0.9, "PBEsol": 0.7, "RPBE": 0.89}]}, {"quantity": "activation energy of that mover's dilute flux in the easiest direction less the perfect crystal's, in eV (with the segregation energy counted)", "methods_and_checks": ["r²SCAN forms and saddles in the DFT code, from a learned potential's search, with the other methods as single points on those structures, scaled to their own lattices. They're at 0 K, with one defect in a small periodic cell. Each migration barrier counts from the lowest state in its own cell, so an interface that binds the mover can have a higher one than the crystal and still carry more. A migration barrier leaves out the cost of forming the defect. Antisites weren't sought beside a guest, while one of the host's own defects stands for any small group that was found with that atom less or more. Guests weren't tried inside the liner or cap. This sort missed its lab check, of activation energies along wires' interfaces. Differences between liners or caps were off by 0.39 eV, or 128% of their measured size. Real liners and caps are often amorphous, and ours are crystals. "], "members": [{"member": "coincidence interface of Si-terminated NiSi2(111) with O-terminated α-quartz SiO2(0001)", "note": "For Cl in place of Si, with one Si vacancy, at the interface: in this narrow cell it can travel through its periodic image, by a closed row of displaced atoms or by leaving a part of itself behind, which is no lone defect's route. Such forms, and the hops whose proposed paths do so, were set aside. For Cl in place of Si, with one Si vacancy, at the interface: the host can rebuild around it into a structure that is 0.55 eV lower in r²SCAN, at the relaxations' settings. That was set aside, so its forms here are only metastable, and a route through rebuilt ones might have a lower top. At the interface a lone Si vacancy's lowest form has antisites in r²SCAN. Those weren't sought systematically beside the guest, so the pair may be only metastable, and its values don't compare with that vacancy's. The clean interface already has Ni on a site of the crystal's Si (4.9 Å from the plane). Sites here are named by their atoms in the clean cell. So a guest or vacancy in such an atom's place is really on the other sublattice, and its binding includes that antisite's removal, while the other element in its place restores the crystal's order.", "r²SCAN": -0.34, "PBEsol": -0.45, "RPBE": -0.73}, {"member": "coincidence interface of Si-terminated NiSi2(111) with Ti-terminated TiN(111)", "r²SCAN": 0.04, "PBEsol": -0.19, "RPBE": -0.13}], "agreement": {"margin": 0.05, "all methods": {"on_each_member's_sign": {"agree": 1, "disagree": 0, "too_close_to_tell": 1}, "on_each_pair's_order": {"agree": 1, "disagree": 0}}, "PBEsol against r²SCAN": {"on_each_member's_sign": {"agree": 1, "disagree": 0, "too_close_to_tell": 1}, "on_each_pair's_order": {"agree": 1, "disagree": 0}, "mean_difference": -0.17, "mean_absolute_difference_as_percent_of_the_mean_size": 89.5, "mean_absolute_difference_in_changes_between_members_as_percent_of_their_mean_size": 31.6}, "RPBE against r²SCAN": {"on_each_member's_sign": {"agree": 1, "disagree": 0, "too_close_to_tell": 1}, "on_each_pair's_order": {"agree": 1, "disagree": 0}, "mean_difference": -0.28, "mean_absolute_difference_as_percent_of_the_mean_size": 147.4, "mean_absolute_difference_in_changes_between_members_as_percent_of_their_mean_size": 57.9}}}]}